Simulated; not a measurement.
{"formula": "Ag3Sb3O6(PO4)2", "space_group": "P2_1/c", "property": "elastic stiffness", "method": {"name": "r²SCAN, from the stresses under strains of about 1% with the atoms relaxed, at 0 K", "program": "dft", "known_error": "In our tests of r²SCAN on semiconductors and insulators without moments, the bulk modulus was typically 6% from the measured one (167 crystals), and the shear modulus 4%, mostly too high (57)."}, "notes": ["The constants are the independent ones, in Voigt's notation, with x along a and y in the plane of a and b.", "The first three moduli are a polycrystal's, as Hill's means of Reuss's and Voigt's bounds, and they give the sound speeds and the Debye temperature. The hydrostatic bulk modulus is a single crystal's, in the limit of zero pressure. The minimum conductivity is Cahill's estimate of what vibrations alone would carry in the same solid fully disordered, at high temperature, and isn't the crystal's.", "An elastically stable crystal can still have unstable vibrations.", "The values leave out spin–orbit coupling.", "The remaining notes are on the crystal's structure and ground state.", "r²SCAN puts Cu's and Ag's filled d levels too high, so such a compound's gap is typically 0.8 to 1.5 eV too narrow, and can close."], "structure": {"cell": {"a": 6.328, "b": 7.31, "c": 12.485, "beta": 108.57}, "sites": [["Ag", "2a", 0, 0, 0], ["Ag", "4e", 0.4526, 0.2016, 0.0584], ["Sb", "2c", 0, 0, 0.5], ["Sb", "4e", 0.0248, 0.2361, 0.2531], ["P", "4e", 0.418, 0.7249, 0.1668], ["O", "4e", 0.0371, 0.705, 0.9063], ["O", "4e", 0.072, 0.0104, 0.8021], ["O", "4e", 0.1182, 0.1759, 0.416], ["O", "4e", 0.2995, 0.7305, 0.7558], ["O", "4e", 0.3163, 0.5436, 0.1048], ["O", "4e", 0.3403, 0.1821, 0.26], ["O", "4e", 0.3986, 0.6201, 0.5854]], "relaxed_in": "r²SCAN", "starting_structure": "a guess, made by putting other elements into another crystal's structure, and relaxing or resizing it with learned potentials"}, "values": {"bulk_modulus_GPa": 116, "shear_modulus_GPa": 58.6, "young_modulus_GPa": 150, "poisson_ratio": 0.28, "elastically_stable": true, "elastic_constants_GPa": {"C11": 238, "C12": 33.6, "C13": 71.1, "C22": 220, "C23": 88.8, "C33": 213, "C44": 67.1, "C55": 54.3, "C66": 37.4, "C15": 9.8, "C25": -13.0, "C35": -30.0, "C46": -12.7}, "density_g_per_cm3": 5.91, "hydrostatic_bulk_modulus_GPa": 115, "bulk_modulus_bounds_GPa": [115, 118], "shear_modulus_bounds_GPa": [53.5, 63.6], "universal_anisotropy_index": 0.97, "bulk_over_shear_modulus": 1.99, "young_moduli_along_x_y_z_GPa": [207, 183, 149], "linear_compressibilities_along_x_y_z_per_TPa": [2.89, 3.13, 2.66], "longitudinal_sound_speed_km_per_s": 5.73, "transverse_sound_speed_km_per_s": 3.15, "mean_sound_speed_km_per_s": 3.51, "debye_temperature_K": 451, "minimum_lattice_thermal_conductivity_W_per_m_K": 1.2}, "ground_state": {"method": "r²SCAN", "program": "dft", "energy_above_hull_meV_per_atom": 0, "magnetic_order": "none"}, "run_times": {"this_property": ["r²SCAN relaxation in a fixed cell for the elastic constants, 9 runs (44 atoms, 36 k-points): from 29 s (2 steps) to 2.3 min (7 steps) on 16 vCPUs (Intel Xeon), summing to 14 min."]}}